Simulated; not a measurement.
{"formula": "Y4Pd2Ga5", "space_group": "P2/m", "property": "Bader charges", "method": {"name": "r²SCAN, with Bader's analysis of the density", "program": "our DFT code", "known_error": "In our tests on over 100 crystals, our DFT code's and VASP's mean charges of an element differed by 0.01 e in the median, and by about 0.3 e at most, in perchlorates, where our DFT code's match a calculation with all the electrons."}, "notes": ["Sites are numbered by element in the order of the structure's list, and are given only where an element's atoms differ by 0.05 e or more.", "A Bader charge is not an oxidation state: in a salt it's usually smaller, and in an alloy it also counts how the atoms share the space.", "Our own script averages the atoms' charges, and gives any maximum of the density on a bond between two like atoms of a non-metal or metalloid to those atoms.", "Electrons between the atoms, as in an electride, count as an atom's unless the density has a maximum there."], "structure": {"cell": {"a": 7.098, "b": 3.584, "c": 9.186, "beta": 94.41}, "sites": [["Y", "2m", 0.2452, 0, 0.5615], ["Y", "2m", 0.3216, 0, 0.1234], ["Pd", "2n", 0.4293, 0.5, 0.3564], ["Ga", "1b", 0, 0.5, 0], ["Ga", "2n", 0.0529, 0.5, 0.2991], ["Ga", "2n", 0.3067, 0.5, 0.8407]], "relaxed_in": "r²SCAN", "starting_structure": "a guess, made by putting other elements into a known structure and scaling its cell"}, "values": {"mean_charges_e": {"Y": 1.62, "Pd": -1.32, "Ga": -0.77}, "charges_of_unlike_sites_e": {"Ga1": -0.71, "Ga2": -0.79, "Ga3": -0.77}, "mean_basin_volumes_Å3": {"Y": 16.1, "Pd": 23.4, "Ga": 24.4}}, "ground_state": {"method": "r²SCAN", "program": "our DFT code", "energy_above_hull_meV_per_atom": 157, "magnetic_order": "none"}, "run_times": {"this_property": ["Our DFT code, r²SCAN single point with Bader charges (11 atoms, 378 k-points): 12 s on 16 vCPUs (AMD EPYC)."]}}